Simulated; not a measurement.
{"material": "amorphous Si₅₅Ta₄₅ oxynitride with 18% N", "family": "silicate, aluminate and oxynitride glasses", "design": {"Al": 0, "Mg": 0, "Sr": 0, "La": 0, "Y": 0, "Sc": 0, "Ta": 45, "Ti": 0, "nitrogen": 18}, "nominal_atomic_percent": {"Si": 18.08, "Ta": 14.8, "O": 55.04, "N": 12.08}, "method": "One small cell of this glass, which a learned potential quenched from the melt. r²SCAN in the DFT code relaxed the atoms without spin, in a cell whose volume the potential had set, and HSE06 was run on the result. A gap lies between a cell's highest filled and lowest empty levels at Γ, so tail and defect states count. The formation energy is from the elements' crystals and O₂ and N₂ molecules, with no correction. The quench is many orders of magnitude faster than any real melt's, and the glass has no hydrogen or pores, so a deposited film may be denser or lighter. This composition may crystallise, unmix or lose nitrogen when it is really melted.", "check_against_measurements": "None of these values has been checked against measurements.", "atoms_in_the_cell": {"N": 10, "O": 45, "Si": 15, "Ta": 12}, "shows_crystalline_order": false, "formation_energy_ev_per_atom": -2.512, "r2scan_gap_ev": 2.665, "hse06_gap_ev": 3.51, "relaxation": {"converged": true, "steps": 11, "energy_change_ev": -0.323, "largest_force_left_ev_per_angstrom": 0.045}, "structure_from_the_learned_potential": {"cubic_cell_side_angstrom": 10.743, "positions_angstrom": {"N": [[1.075, 6.312, 3.049], [4.197, 3.982, 8.966], [1.965, 8.789, 8.613], [7.28, 2.86, 2.326], [4.222, 6.69, 2.542], [8.54, 5.887, 7.049], [3.359, 3.08, 6.43], [7.446, 4.247, 4.804], [4.429, 8.06, 7.372], [7.001, 5.733, 2.442]], "O": [[8.579, 4.093, 0.291], [9.651, 3.211, 7.816], [6.02, 5.739, 8.234], [5.596, 2.31, 0.553], [3.356, 1.987, 1.945], [4.901, 4.077, 2.899], [6.144, 6.426, 5.814], [6.979, 3.043, 9.18], [1.453, 9.443, 6.051], [3.32, 6.345, 9.821], [5.083, 0.147, 6.942], [5.149, 5.146, 0.515], [3.606, 5.723, 6.981], [10.326, 0.146, 1.455], [2.538, 8.299, 0.916], [1.557, 4.319, 8.062], [4.809, 9.369, 9.745], [8.409, 6.805, 4.416], [2.807, 7.406, 4.945], [2.637, 0.698, 4.773], [10.241, 5.482, 9.439], [7.282, 0.157, 8.439], [0.128, 10.712, 4.087], [8.374, 0.04, 3.248], [0.905, 6.652, 7.126], [7.899, 6.389, 9.776], [9.758, 8.625, 2.804], [2.537, 0.774, 7.519], [9.288, 1.616, 10.123], [5.744, 0.355, 2.736], [9.298, 6.548, 1.113], [9.397, 4.488, 2.986], [1.455, 3.45, 2.913], [2.659, 4.167, 0.568], [7.788, 1.893, 6.311], [7.139, 8.796, 2.086], [0.121, 4.639, 5.592], [10.075, 0.386, 7.518], [5.967, 3.591, 6.914], [7.535, 0.483, 0.821], [7.094, 8.142, 7.969], [2.218, 9.335, 3.375], [5.494, 2.112, 4.817], [0.9, 2.263, 0.674], [0.759, 0.242, 9.804]], "Si": [[6.706, 2.927, 5.621], [7.76, 4.293, 3.093], [3.097, 4.208, 7.595], [5.302, 5.505, 2.14], [1.596, 10.209, 4.553], [7.563, 6.601, 8.238], [7.686, 5.825, 5.53], [7.145, 10.454, 2.202], [9.871, 10.244, 2.885], [9.067, 5.56, 10.565], [5.05, 6.54, 7.004], [2.117, 2.941, 1.508], [3.802, 4.869, 10.399], [5.824, 3.941, 8.464], [10.662, 1.079, 0.172]], "Ta": [[0.36, 4.757, 3.724], [3.854, 1.406, 6.028], [5.818, 9.605, 8.139], [3.228, 8.22, 9.974], [8.297, 7.326, 2.54], [8.657, 1.545, 7.981], [5.241, 2.239, 2.433], [1.14, 10.486, 8.018], [2.387, 7.7, 6.725], [2.609, 7.482, 2.906], [7.525, 2.425, 0.413], [10.531, 4.955, 7.563]]}}, "structure_relaxed_by_dft": {"cubic_cell_side_angstrom": 10.743, "positions_angstrom": {"N": [[1.114, 6.264, 3.029], [4.186, 3.967, 8.971], [1.923, 8.795, 8.611], [7.303, 2.834, 2.33], [4.191, 6.669, 2.538], [8.526, 5.874, 7.053], [3.305, 3.015, 6.418], [7.433, 4.244, 4.816], [4.322, 7.982, 7.481], [6.985, 5.737, 2.436]], "O": [[8.584, 4.105, 0.297], [9.693, 3.217, 7.805], [6.007, 5.735, 8.251], [5.581, 2.27, 0.574], [3.338, 1.975, 1.983], [4.935, 4.05, 2.87], [6.111, 6.434, 5.831], [6.978, 3.11, 9.221], [1.469, 9.494, 6.046], [3.293, 6.327, 9.841], [5.08, 0.072, 6.978], [5.153, 5.144, 0.502], [3.615, 5.631, 6.902], [10.333, 0.146, 1.432], [2.612, 8.32, 0.846], [1.561, 4.28, 8.047], [4.827, 9.419, 9.762], [8.381, 6.818, 4.43], [2.768, 7.444, 4.926], [2.641, 0.727, 4.778], [10.204, 5.482, 9.398], [7.285, 0.174, 8.538], [0.143, 0.002, 4.066], [8.392, 0.038, 3.224], [0.941, 6.646, 7.129], [7.879, 6.398, 9.775], [9.762, 8.636, 2.807], [2.592, 0.733, 7.552], [9.306, 1.639, 10.102], [5.77, 0.341, 2.705], [9.314, 6.579, 1.08], [9.373, 4.549, 2.98], [1.407, 3.405, 2.915], [2.672, 4.153, 0.593], [7.76, 1.912, 6.395], [7.177, 8.784, 2.069], [0.083, 4.655, 5.594], [10.077, 0.398, 7.51], [5.911, 3.593, 6.918], [7.538, 0.498, 0.808], [7.057, 8.134, 7.97], [2.224, 9.365, 3.343], [5.52, 2.073, 4.847], [0.906, 2.265, 0.662], [0.776, 0.286, 9.777]], "Si": [[6.696, 2.93, 5.651], [7.738, 4.302, 3.093], [3.103, 4.17, 7.588], [5.3, 5.494, 2.135], [1.612, 10.233, 4.518], [7.549, 6.599, 8.231], [7.658, 5.837, 5.541], [7.17, 10.456, 2.19], [9.89, 10.251, 2.874], [9.052, 5.571, 10.558], [5.01, 6.514, 7.022], [2.107, 2.935, 1.52], [3.794, 4.865, 10.41], [5.824, 3.961, 8.475], [10.67, 1.085, 0.161]], "Ta": [[0.349, 4.74, 3.717], [3.877, 1.37, 6.033], [5.894, 9.675, 8.218], [3.256, 8.219, 9.892], [8.316, 7.325, 2.537], [8.744, 1.598, 8.004], [5.212, 2.205, 2.427], [1.174, 10.473, 8.022], [2.396, 7.738, 6.69], [2.585, 7.491, 2.864], [7.514, 2.431, 0.445], [10.572, 5.006, 7.544]]}}, "run_times": ["a learned potential's quench at 7 K/ps in LAMMPS, 4 melts to a run, 4 runs (401 to 402 atoms): 3,228 to 3,388 s each on 4 vCPUs (AMD EPYC).", "a learned potential's quench of 6 small cells in LAMMPS (82 atoms): 181 s on 4 vCPUs (AMD EPYC).", "r²SCAN relaxation, 6 runs (82 atoms): 61 to 123 s each on 16 vCPUs (AMD EPYC, Intel Xeon).", "r²SCAN single point, 6 runs (82 atoms): 7 to 10 s each on 16 vCPUs (AMD EPYC, Intel Xeon).", "HSE06 single point, 6 runs (82 atoms): 21 to 37 s each on 16 vCPUs (Intel Xeon)."]}